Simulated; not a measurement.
{"formula": "Mg3IrPt2", "space_group": "Cmmm", "property": "Bader charges", "method": {"name": "r²SCAN, with Bader's analysis of the density", "program": "our DFT code", "known_error": "In our tests on over 100 crystals, our DFT code's and VASP's mean charges of an element differed by 0.01 e in the median, and by about 0.3 e at most, in perchlorates, where our DFT code's match a calculation with all the electrons."}, "notes": ["Sites are numbered by element in the order of the structure's list, and are given only where an element's atoms differ by 0.05 e or more.", "A Bader charge is not an oxidation state: in a salt it's usually smaller, and in an alloy it also counts how the atoms share the space.", "Our own script averages the atoms' charges, and gives any maximum of the density on a bond between two like atoms of a non-metal or metalloid to those atoms.", "Electrons between the atoms, as in an electride, count as an atom's unless the density has a maximum there.", "The values leave out spin–orbit coupling."], "values": {"mean_charges_e": {"Mg": 1.62, "Ir": -1.73, "Pt": -1.57}, "charges_of_unlike_sites_e": {"Pt1": -1.66, "Pt2": -1.49, "Pt3": -1.57}, "mean_basin_volumes_Å3": {"Mg": 4.9, "Ir": 25.5, "Pt": 25.2}}, "structure": {"cell": {"a": 4.412, "b": 13.236, "c": 6.208}, "sites": [["Mg", "4k", 0, 0, 0.2448], ["Mg", "8n", 0, 0.3321, 0.2446], ["Ir", "4i", 0, 0.1664, 0], ["Pt", "2b", 0.5, 0, 0], ["Pt", "2c", 0.5, 0, 0.5], ["Pt", "4j", 0, 0.1655, 0.5]], "relaxed_in": "r²SCAN", "starting_structure": "a guess, made by putting other elements into another crystal's structure, and relaxing or resizing it with learned potentials"}, "ground_state": {"method": "r²SCAN", "program": "our DFT code", "energy_above_hull_meV_per_atom": 18, "magnetic_order": "none"}, "run_times": {"this_property": ["Our DFT code, r²SCAN single point with Bader charges (12 atoms, 480 k-points): 43 s on 4 vCPUs (AMD EPYC)."]}}